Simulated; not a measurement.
{"material": "P6₃/mcm Zr₅Si₃(10-10) on F-43m CdTe(110)", "family": "metals on semiconductors and insulators", "design": {"substrate": "CdTe", "film": "Zr5Si3", "fit": 1}, "method": "One abrupt interface between two stoichiometric slabs in vacuum, at 0 K, with the film strained to the substrate. Indices are on the axes of each space group's standard setting. Each crystal was relaxed beforehand in r²SCAN+rVV10 in VASP. The learned potential PET-MAD ranked its faces and endings, and with D3 chose the arrangement, and but for magnetic metals and some other magnets set the film's thinning and inner displacements and each slab's far face, which DFT holds as they are. r²SCAN+rVV10 in our DFT code (PAW, 480 eV, dipole correction) relaxed up to 6 Å on each side of the interface, and the same atoms of each slab alone, for up to three pairs of endings. The values are those of the pair with the highest work of separation less the cost of its two cuts, which is the potential's less what the bare slabs gain in DFT. Band edges are those of the unstrained bulk crystals in HSE06, plus any spin–orbit shift from r²SCAN in VASP, lined up by the atoms' potentials in each slab's middle, and followed to the interface along any field there.", "check_against_measurements": {"summary": "The barriers were compared with published measurements on 249 pairs, whatever face was measured and with a pair's two barriers related by its measured gap, and were 0.45 eV off for electrons and 0.53 for holes (root mean square), with the largest misses on wide gaps. Their differences between two substrates under one metal beat predicting none, though for electrons only narrowly without the gaps of over 5 eV, but those between two metals on one substrate didn't: they were 0.44 eV off against 0.38, though 70% of those measured at 0.2 eV or more had the right sign. The works were compared with those of 62 pairs, mostly from liquid drops on ceramics or glass and then raised by 28% (the median by which the solid metals' calculated surface energies exceed their liquids' measured surface tensions), and were 0.76 J/m² too high on average, most of all on nitrides, SiC and diamond, and their differences were worse than predicting none (1.04 against 0.54 J/m²). The dipole is unchecked. Where two metals' barriers were calculated to differ by 0.65 eV or more, the measured difference was typically a third of that, so a ranking of metals is the calculation's, and may not hold in real contacts. The 25 electron barriers that were calculated at 0.6 eV or less, with 1.5 eV or more for holes, were 0.5 eV too low on average. About a fifth of the library was added after this comparison: most of its magnets, ordered alloys and semimetals, every crystal of over 24 atoms, and those with Pr, Nd or a noble gas. Eleven electron barriers with those metals, seven of them Cr's, were then 0.77 eV off, or 0.43 without Cr on BN, which was 2.2 eV too low. Three more were stopped unfinished.", "properties": {"electron barrier": {"bar": "missed, with an error in a change of substrate of 0.63 eV, against a bar of 0.40 and 1.31 for predicting no change", "least_change_taken_as_resolved": "0.65 eV"}, "hole barrier": {"bar": "missed, with an error in a change of substrate of 0.80 eV, against a bar of 0.40 and 1.71 for predicting no change", "least_change_taken_as_resolved": "0.8 eV"}}, "failed": {"a barrier's change between two metals on one substrate": "an error of 0.44 eV, against a bar of 0.40 and 0.38 for predicting no change", "work of separation": "an error in a change of 1.04 J/m², against a bar of 0.45 and 0.54 for predicting no change"}}, "known_limit": "Against measurements of liquid metals on crystals with a gap, this method's works of separation did worse than predicting no change. They are those of ideal, clean faces, and can be many times the measured ones, above all on diamond, SiC and nitrides. Our DFT code often warns that a k-mesh, which is shifted off Γ, lacks the crystal's symmetry. For 107 bulk crystals with that warning, the HSE06 gaps were within 0.1 eV of VASP's. Its effect on the slabs is untested.", "warnings": ["Nothing tests how far the two crystals would react in time, or whether this interface could be grown. Other faces, endings or oxygen contents can give very different values."], "caution": "Some of these results are doubtful; see the notes after them.", "substrate": {"formula": "CdTe", "space_group": "F-43m", "lattice_lengths_A": [6.527, 6.527, 6.527], "face": "(110)", "cells_in_the_ending": 1, "outer_planes_before_relaxing": "CdTe, CdTe at 2.3 Å", "on_the_relaxed_bare_face": "each element's outermost atom lies at a depth of 0.0 Å for Te and 0.8 Å for Cd", "hse06_gap_eV": 1.29, "r2scan_rvv10_gap_without_spin_orbit_coupling_eV": 1.17, "spin_orbit_coupling_included": true, "bare_ionisation_energy_eV": 5.45, "bare_electron_affinity_eV": 4.16}, "film": {"formula": "Zr5Si3", "space_group": "P6_3/mcm", "lattice_lengths_A": [7.985, 7.985, 5.552], "face": "(10-10)", "cells_in_the_ending": 1, "outer_planes_before_relaxing": "Zr₂, Zr₂ at 0.5 Å, Si₂ at 0.9 Å, Si₂ at 2.5 Å", "on_the_relaxed_bare_face": "each element's outermost atom lies at a depth of 0.0 Å for Zr and 0.5 Å for Si", "note": "The lattice lengths are the unstrained crystal's, and the bare levels the strained film's.", "bare_work_function_eV": 3.51}, "fit": "2 cells of Zr₅Si₃(10-10) on 3 of CdTe(110), with [1-210] along [1-1-2], in 90.4 Å² and 124 atoms; the film is strained by +1.8% and +0.1% in the plane and −0.4% along its normal", "values": {"electron_barrier_eV": 0.15, "hole_barrier_eV": 1.14, "work_of_separation_J_per_m2": 1.88, "shortest_distance_across_A": 2.86, "interface_dipole_eV": -0.8}, "standard_errors": {"electron_barrier_eV": 0.2, "hole_barrier_eV": 0.2, "interface_dipole_eV": 0.2}, "definitions": {"electron_barrier_eV": "The substrate's conduction edge less the Fermi level.", "hole_barrier_eV": "The Fermi level less the substrate's valence edge.", "work_of_separation_J_per_m2": "The energy to part the interface into two relaxed slabs, with the film still strained.", "shortest_distance_across_A": "The shortest distance between an atom of the substrate and one of the film.", "interface_dipole_eV": "How far joining raises the film's levels against the substrate's, from where a common vacuum level puts them.", "standard_errors": "Rough allowances for tied endings, a field in a slab, charge in r²SCAN's bands or a semimetal's gap on the k-mesh. They aren't statistical, and leave out the method's own error."}, "search": ["the learned potential PET-MAD, with D3's dispersion, relaxed 30 placings of 3 pairs of endings, and has a work of separation of 1.87 J/m² for this one", "CdTe ends, before relaxing and in one cell of its face, in CdTe, CdTe at 2.3 Å", "Zr₅Si₃ ends, before relaxing and in one cell of its face, in Zr₂, Zr₂ at 0.5 Å, Si₂ at 0.9 Å, Si₂ at 2.5 Å"], "other_endings": ["in the same DFT with Zr₅Si₃ ending in Si₂, Zr₂ at 0.4 Å, Zr₂ at 0.9 Å, Zr₂Si₂ at 2.7 Å, which ranks 0.72 J/m² behind: electron barrier 0.01 eV, hole barrier 1.28 eV, dipole +0.27 eV and work of separation 1.16 J/m², with a bare work function of 4.43 eV for Zr₅Si₃ and Si–Cd nearest across (its joined cell's furthest atom, of Cd, moved 1.98 Å; less sure, for charge in r²SCAN's own bands and a rearranged joined cell)", "in the same DFT with Zr₅Si₃ ending in Zr₂Si₂, Zr₂ at 1.8 Å, Zr₂ at 2.3 Å, Si₂ at 2.7 Å, which ranks 0.72 J/m² behind: electron barrier 0.06 eV, hole barrier 1.23 eV, dipole −0.48 eV and work of separation 1.18 J/m², with a bare work function of 3.74 eV for Zr₅Si₃ and Si–Cd nearest across (its joined cell's furthest atom, of Cd, moved 1.69 Å; less sure, for charge in r²SCAN's own bands, a rearranged joined cell and the start of a reaction or of mixing)"], "bonding": "shortest distance across 2.86 Å (Zr–Cd, the film's atom first); contacts within 1.17 times their covalent radii and 0.7 Å of both atoms' shortest: Zr–Cd 6.6 per nm² at 2.86–3.25 Å, Zr–Te 8.9 per nm² at 2.90–3.09 Å", "structure": {"cell_A": [[4.615, 6.527, 0.0], [-9.23, 6.527, 0.0], [0.0, 0.0, 50.4]], "symbols": "Cd Te Cd Te Cd Te Cd Te Cd Te Cd Te Cd Te Cd Te Cd Te Cd Te Cd Te Cd Te Cd Te Cd Te Cd Te Cd Te Cd Te Cd Te Cd Te Cd Te Cd Te Cd Te Cd Te Cd Te Cd Te Cd Te Cd Te Cd Te Cd Te Cd Te Zr Zr Si Si Zr Zr Zr Zr Si Si Si Si Zr Zr Zr Zr Zr Zr Si Si Zr Zr Zr Zr Si Si Si Si Zr Zr Zr Zr Zr Zr Si Si Zr Zr Zr Zr Si Si Si Si Zr Zr Zr Zr Zr Zr Si Si Zr Zr Zr Zr Si Si Si Si Zr Zr Zr Zr", "substrate_atoms": 60, "positions_from_the_learned_potential_A": [[-2.31, 10.26, 8.46], [-4.62, 11.57, 7.66], [-4.62, 6.46, 10.08], [-2.31, 8.11, 10.21], [-2.31, 9.79, 12.47], [-4.62, 11.42, 12.47], [-4.62, 13.05, 14.78], [-2.31, 8.16, 14.78], [-2.31, 9.79, 17.08], [-4.62, 11.42, 17.08], [-4.62, 6.53, 19.39], [-2.31, 8.16, 19.39], [-2.31, 9.79, 21.7], [-4.62, 11.42, 21.7], [-4.62, 6.53, 24.01], [-2.31, 8.16, 24.01], [-2.21, 9.86, 26.22], [-4.57, 11.47, 26.36], [-4.83, 6.31, 28.88], [-2.63, 8.3, 28.55], [2.3, 3.73, 8.46], [-0.0, 5.04, 7.66], [-4.62, 12.99, 10.08], [-6.93, 8.11, 10.21], [2.31, 3.26, 12.47], [0.0, 4.9, 12.47], [0.0, 6.53, 14.78], [-6.92, 8.16, 14.78], [2.31, 3.26, 17.08], [0.0, 4.9, 17.08], [0.0, 0.0, 19.39], [-6.92, 8.16, 19.39], [-6.92, 9.79, 21.7], [0.0, 4.9, 21.7], [0.0, 0.0, 24.01], [-6.92, 8.16, 24.01], [-6.88, 9.85, 26.2], [0.05, 4.94, 26.34], [3.76, 5.68, 28.91], [-7.23, 8.32, 28.78], [-2.31, 3.73, 8.46], [-4.62, 5.04, 7.66], [-0.0, 6.46, 10.08], [2.3, 8.11, 10.21], [-2.31, 3.26, 12.47], [-4.62, 4.9, 12.47], [-4.62, 6.53, 14.78], [2.31, 8.16, 14.78], [-2.31, 3.26, 17.08], [-4.62, 4.9, 17.08], [0.0, 6.53, 19.39], [2.31, 8.16, 19.39], [-2.31, 3.26, 21.7], [-4.62, 4.9, 21.7], [0.0, 6.53, 24.01], [2.31, 8.16, 24.01], [-2.27, 3.37, 26.19], [-4.58, 4.97, 26.36], [0.28, 4.96, 29.16], [-1.9, 2.08, 28.82], [0.2, 9.43, 42.74], [-0.02, 4.22, 42.74], [-2.84, 5.12, 42.74], [-1.59, 2.0, 42.74], [-1.64, 6.82, 41.09], [1.83, 6.83, 41.09], [0.1, 1.93, 40.47], [-2.21, 3.56, 40.47], [0.35, 4.74, 40.16], [-0.16, 8.91, 40.16], [-2.46, 5.66, 38.61], [-1.96, 1.46, 38.61], [2.4, 5.19, 38.24], [0.1, 6.83, 38.24], [-0.47, 3.57, 37.68], [-3.95, 3.55, 37.68], [-2.19, 6.04, 35.94], [2.38, 7.61, 35.94], [-0.55, 8.36, 35.94], [0.74, 5.29, 35.94], [-3.94, 3.54, 34.23], [-0.48, 3.55, 34.23], [2.41, 5.2, 33.65], [0.1, 6.81, 33.66], [-1.93, 1.49, 33.24], [-2.45, 5.64, 33.28], [-0.17, 8.88, 31.73], [0.37, 4.67, 31.82], [0.1, 1.93, 31.2], [-2.24, 3.57, 31.32], [1.84, 6.84, 30.92], [-1.67, 6.8, 30.85], [-4.41, 12.69, 42.74], [-4.63, 7.48, 42.74], [-7.45, 8.39, 42.74], [-6.2, 5.26, 42.74], [-6.25, 10.08, 41.09], [-2.78, 10.09, 41.09], [-4.52, 5.19, 40.47], [-6.83, 6.82, 40.47], [-4.26, 8.0, 40.16], [-4.77, 12.18, 40.16], [-7.07, 8.92, 38.61], [-6.58, 4.72, 38.61], [-2.21, 8.46, 38.24], [-4.52, 10.09, 38.24], [-5.09, 6.84, 37.68], [-8.57, 6.81, 37.68], [-6.81, 9.3, 35.94], [-2.23, 10.88, 35.94], [-5.16, 11.63, 35.94], [-3.87, 8.55, 35.94], [-8.57, 6.82, 34.2], [-5.11, 6.83, 34.24], [-2.21, 8.46, 33.64], [-4.53, 10.1, 33.66], [-6.63, 4.76, 33.27], [-7.11, 8.9, 33.22], [-4.72, 12.19, 31.72], [-4.29, 8.02, 31.8], [-4.53, 5.13, 31.56], [-6.77, 6.81, 31.3], [-2.79, 10.1, 30.85], [-6.3, 10.08, 30.88]], "relaxed_positions_A": [[-2.31, 10.26, 8.46], [-4.62, 11.57, 7.66], [-4.62, 6.46, 10.08], [-2.31, 8.11, 10.21], [-2.31, 9.79, 12.47], [-4.62, 11.42, 12.47], [-4.62, 13.05, 14.78], [-2.31, 8.16, 14.78], [-2.31, 9.79, 17.08], [-4.62, 11.42, 17.08], [-4.62, 6.53, 19.39], [-2.31, 8.16, 19.39], [-2.31, 9.79, 21.7], [-4.62, 11.42, 21.7], [-4.62, 6.53, 24.01], [-2.31, 8.16, 24.01], [-2.19, 9.82, 26.27], [-4.55, 11.46, 26.35], [-4.7, 5.98, 28.96], [-2.7, 8.37, 28.6], [2.3, 3.73, 8.46], [-0.0, 5.04, 7.66], [-4.62, 12.99, 10.08], [-6.93, 8.11, 10.21], [2.31, 3.26, 12.47], [0.0, 4.9, 12.47], [0.0, 6.53, 14.78], [-6.92, 8.16, 14.78], [2.31, 3.26, 17.08], [0.0, 4.9, 17.08], [0.0, 0.0, 19.39], [-6.92, 8.16, 19.39], [-6.92, 9.79, 21.7], [0.0, 4.9, 21.7], [0.0, 0.0, 24.01], [-6.92, 8.16, 24.01], [-6.8, 9.76, 26.29], [0.08, 4.8, 26.2], [3.44, 5.65, 28.79], [-7.21, 8.32, 28.84], [-2.31, 3.73, 8.46], [-4.62, 5.04, 7.66], [-0.0, 6.46, 10.08], [2.3, 8.11, 10.21], [-2.31, 3.26, 12.47], [-4.62, 4.9, 12.47], [-4.62, 6.53, 14.78], [2.31, 8.16, 14.78], [-2.31, 3.26, 17.08], [-4.62, 4.9, 17.08], [0.0, 6.53, 19.39], [2.31, 8.16, 19.39], [-2.31, 3.26, 21.7], [-4.62, 4.9, 21.7], [0.0, 6.53, 24.01], [2.31, 8.16, 24.01], [-2.28, 3.3, 26.25], [-4.55, 4.94, 26.31], [0.13, 5.68, 28.86], [-1.85, 2.13, 28.88], [0.2, 9.46, 42.81], [-0.02, 4.25, 42.81], [-2.84, 5.15, 42.81], [-1.59, 2.03, 42.81], [-1.64, 6.84, 41.16], [1.83, 6.86, 41.16], [0.1, 1.95, 40.54], [-2.21, 3.59, 40.54], [0.35, 4.76, 40.22], [-0.16, 8.94, 40.22], [-2.46, 5.68, 38.68], [-1.96, 1.49, 38.68], [2.4, 5.22, 38.3], [0.1, 6.85, 38.3], [-0.47, 3.6, 37.75], [-3.95, 3.58, 37.75], [-2.19, 6.06, 36.0], [2.38, 7.64, 36.0], [-0.55, 8.39, 36.0], [0.74, 5.31, 36.0], [-3.93, 3.57, 34.3], [-0.46, 3.58, 34.28], [2.42, 5.23, 33.68], [0.1, 6.83, 33.7], [-1.95, 1.53, 33.3], [-2.43, 5.67, 33.35], [-0.15, 8.92, 31.82], [0.34, 4.71, 31.81], [0.09, 1.98, 31.24], [-2.23, 3.63, 31.33], [1.81, 6.85, 30.96], [-1.7, 6.85, 30.92], [-4.41, 12.72, 42.81], [-4.63, 7.51, 42.81], [-7.45, 8.41, 42.81], [-6.2, 5.29, 42.81], [-6.26, 10.11, 41.16], [-2.79, 10.12, 41.16], [-4.52, 5.22, 40.54], [-6.83, 6.85, 40.54], [-4.26, 8.02, 40.22], [-4.77, 12.2, 40.22], [-7.07, 8.95, 38.68], [-6.58, 4.75, 38.68], [-2.21, 8.48, 38.3], [-4.52, 10.12, 38.3], [-5.09, 6.86, 37.75], [-8.57, 6.84, 37.75], [-6.81, 9.33, 36.0], [-2.23, 10.9, 36.0], [-5.17, 11.65, 36.0], [-3.88, 8.58, 36.0], [-8.59, 6.86, 34.26], [-5.12, 6.86, 34.31], [-2.22, 8.49, 33.7], [-4.54, 10.12, 33.72], [-6.66, 4.8, 33.35], [-7.1, 8.92, 33.3], [-4.72, 12.2, 31.77], [-4.32, 8.04, 31.85], [-4.53, 5.17, 31.69], [-6.78, 6.83, 31.29], [-2.72, 10.11, 30.92], [-6.32, 10.11, 30.94]], "largest_force_eV_per_A": 0.069}, "notes_on_the_results": {"warnings": ["The Fermi level has reached r²SCAN's own conduction band, whose carriers hold it back, so the barriers are less sure. The edges are read just behind the relaxed atoms.", "The joined cell has rearranged, moving an atom of Cd in CdTe by 1.5 Å, and another search could end elsewhere.", "The crystals have begun to react or mix, and the values include that. These atoms have lost at least half of their shortest bonds to their own crystal, and are bonded to the other: 1 Cd of CdTe (from Te to Zr)."]}, "run_times": ["structure search with the learned potential PET-MAD and D3 (124 atoms): 294 s on 16 vCPUs (AMD EPYC).", "r²SCAN+rVV10 potentials and edges of a bulk crystal in our DFT code (2 atoms): 4 s on 16 vCPUs (AMD EPYC).", "HSE06 band edges of a bulk crystal in our DFT code (2 atoms): 9 s on 16 vCPUs (AMD EPYC).", "r²SCAN+rVV10 relaxation of a slab in our DFT code, 7 runs (60 to 124 atoms): 24 to 679 s each on 16 vCPUs (AMD EPYC, Intel Xeon).", "r²SCAN+rVV10 single point of a slab in our DFT code, 7 runs (60 to 124 atoms): 40 to 1,034 s each on 16 vCPUs (AMD EPYC, Intel Xeon)."]}